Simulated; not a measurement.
{"material": "P4/mcc NbTe₄(100) on P2₁/c ZrO₂(11-1)", "family": "metals on semiconductors and insulators", "design": {"substrate": "ZrO2", "film": "NbTe4", "fit": 1}, "method": "One abrupt interface between two stoichiometric slabs in vacuum, at 0 K, with the film strained to the substrate. Indices are on the axes of each space group's standard setting. Each crystal was relaxed beforehand in r²SCAN+rVV10 in VASP. The learned potential PET-MAD ranked its faces and endings, and with D3 chose the arrangement, and but for magnetic metals and some other magnets set the film's thinning and inner displacements and each slab's far face, which DFT holds as they are. r²SCAN+rVV10 in our DFT code (PAW, 480 eV, dipole correction) relaxed up to 6 Å on each side of the interface, and the same atoms of each slab alone, for up to three pairs of endings. The values are those of the pair with the highest work of separation less the cost of its two cuts, which is the potential's less what the bare slabs gain in DFT. Band edges are those of the unstrained bulk crystals in HSE06, plus any spin–orbit shift from r²SCAN in VASP, lined up by the atoms' potentials in each slab's middle, and followed to the interface along any field there.", "check_against_measurements": {"summary": "The barriers were compared with published measurements on 249 pairs, whatever face was measured and with a pair's two barriers related by its measured gap, and were 0.45 eV off for electrons and 0.53 for holes (root mean square), with the largest misses on wide gaps. Their differences between two substrates under one metal beat predicting none, though for electrons only narrowly without the gaps of over 5 eV, but those between two metals on one substrate didn't: they were 0.44 eV off against 0.38, though 70% of those measured at 0.2 eV or more had the right sign. The works were compared with those of 62 pairs, mostly from liquid drops on ceramics or glass and then raised by 28% (the median by which the solid metals' calculated surface energies exceed their liquids' measured surface tensions), and were 0.76 J/m² too high on average, most of all on nitrides, SiC and diamond, and their differences were worse than predicting none (1.04 against 0.54 J/m²). The dipole is unchecked. Where two metals' barriers were calculated to differ by 0.65 eV or more, the measured difference was typically a third of that, so a ranking of metals is the calculation's, and may not hold in real contacts. The 25 electron barriers that were calculated at 0.6 eV or less, with 1.5 eV or more for holes, were 0.5 eV too low on average. About a fifth of the library was added after this comparison: most of its magnets, ordered alloys and semimetals, every crystal of over 24 atoms, and those with Pr, Nd or a noble gas. Eleven electron barriers with those metals, seven of them Cr's, were then 0.77 eV off, or 0.43 without Cr on BN, which was 2.2 eV too low. Three more were stopped unfinished.", "properties": {"electron barrier": {"bar": "missed, with an error in a change of substrate of 0.63 eV, against a bar of 0.40 and 1.31 for predicting no change", "least_change_taken_as_resolved": "0.65 eV"}, "hole barrier": {"bar": "missed, with an error in a change of substrate of 0.80 eV, against a bar of 0.40 and 1.71 for predicting no change", "least_change_taken_as_resolved": "0.8 eV"}}, "failed": {"a barrier's change between two metals on one substrate": "an error of 0.44 eV, against a bar of 0.40 and 0.38 for predicting no change", "work of separation": "an error in a change of 1.04 J/m², against a bar of 0.45 and 0.54 for predicting no change"}}, "known_limit": "Against measurements of liquid metals on crystals with a gap, this method's works of separation did worse than predicting no change. They are those of ideal, clean faces, and can be many times the measured ones, above all on diamond, SiC and nitrides.", "warnings": ["Nothing tests how far the two crystals would react in time, or whether this interface could be grown. Other faces, endings or oxygen contents can give very different values."], "substrate": {"formula": "ZrO2", "space_group": "P2_1/c", "lattice_lengths_A": [5.141, 5.22, 5.318], "face": "(11-1)", "cells_in_the_ending": 1, "outer_planes_before_relaxing": "O, O₂ at 0.5 Å, Zr₂O at 1.0 Å, Zr₂O at 1.4 Å", "on_the_relaxed_bare_face": "each element's outermost atom lies at a depth of 0.0 Å for O and 0.9 Å for Zr", "hse06_gap_eV": 5.2, "r2scan_rvv10_gap_without_spin_orbit_coupling_eV": 4.13, "spin_orbit_coupling_included": true, "bare_ionisation_energy_eV": 7.84, "bare_electron_affinity_eV": 2.64}, "film": {"formula": "NbTe4", "space_group": "P4/mcc", "lattice_lengths_A": [6.55, 6.55, 6.895], "face": "(100)", "cells_in_the_ending": 1, "outer_planes_before_relaxing": "Te₂, Te₂ at 1.2 Å, Nb₂ at 2.1 Å", "on_the_relaxed_bare_face": "each element's outermost atom lies at a depth of 0.0 Å for Te and 2.2 Å for Nb", "note": "The lattice lengths are the unstrained crystal's, and the bare levels the strained film's.", "bare_work_function_eV": 4.87}, "fit": "2 cells of NbTe₄(100) on 2 of ZrO₂(11-1), with [001] along [101], in 89.0 Å² and 184 atoms; the film is strained by +0.7% and −2.2% in the plane and +0.3% along its normal", "values": {"electron_barrier_eV": 2.65, "hole_barrier_eV": 2.55, "work_of_separation_J_per_m2": 0.42, "shortest_distance_across_A": 3.12, "interface_dipole_eV": -0.42}, "standard_errors": {}, "definitions": {"electron_barrier_eV": "The substrate's conduction edge less the Fermi level.", "hole_barrier_eV": "The Fermi level less the substrate's valence edge.", "work_of_separation_J_per_m2": "The energy to part the interface into two relaxed slabs, with the film still strained.", "shortest_distance_across_A": "The shortest distance between an atom of the substrate and one of the film.", "interface_dipole_eV": "How far joining raises the film's levels against the substrate's, from where a common vacuum level puts them."}, "search": ["the learned potential PET-MAD, with D3's dispersion, relaxed 32 placings, and has a work of separation of 0.45 J/m² for this one", "ZrO₂ ends, before relaxing and in one cell of its face, in O, O₂ at 0.5 Å, Zr₂O at 1.0 Å, Zr₂O at 1.4 Å", "NbTe₄ ends, before relaxing and in one cell of its face, in Te₂, Te₂ at 1.2 Å, Nb₂ at 2.1 Å"], "other_endings": [], "bonding": "shortest distance across 3.12 Å (Te–O, the film's atom first); contacts within 1.17 times their covalent radii and 0.7 Å of both atoms' shortest: Te–Zr 4.5 per nm² at 3.22–3.48 Å", "structure": {"cell_A": [[6.774, 0.0, 0.0], [-0.273, 13.133, 0.0], [0.0, 0.0, 44.8]], "symbols": "O O O Zr O Zr Zr O Zr O O O O O O Zr O Zr Zr O Zr O O O O O O Zr O Zr Zr O Zr O O O O O O Zr O Zr Zr O Zr O O O O O O Zr O Zr Zr O Zr O O O O O O Zr O Zr Zr O Zr O O O O O O Zr O Zr Zr O Zr O O O O O O Zr O Zr Zr O Zr O O O O O O Zr O Zr Zr O Zr O O O O O O Zr O Zr Zr O Zr O O O O O O Zr O Zr Zr O Zr O O O O O O Zr O Zr Zr O Zr O O O Te Te Te Te Nb Nb Te Te Te Te Te Te Te Te Nb Nb Te Te Te Te Te Te Te Te Nb Nb Te Te Te Te Te Te Te Te Nb Nb Te Te Te Te", "substrate_atoms": 144, "positions_from_the_learned_potential_A": [[4.4, 2.14, 6.89], [1.41, 1.27, 7.34], [6.15, 4.51, 7.42], [6.16, 2.23, 7.78], [6.01, 0.11, 7.82], [4.51, 5.89, 8.06], [1.16, 5.18, 8.33], [3.12, 4.3, 8.04], [3.01, 2.24, 8.32], [3.23, 0.07, 8.85], [1.01, 3.2, 9.03], [4.98, 2.36, 9.39], [4.26, 6.18, 10.02], [1.47, 5.46, 10.42], [2.77, 2.03, 10.61], [6.24, 6.39, 10.96], [6.05, 4.34, 11.1], [1.25, 3.4, 11.19], [4.73, 2.78, 11.38], [6.7, 1.85, 11.51], [2.96, 6.4, 11.65], [3.22, 4.19, 11.97], [4.5, 0.75, 12.15], [4.93, 6.53, 12.53], [1.03, 3.82, 13.22], [4.98, 3.03, 13.59], [2.74, 6.17, 13.78], [2.99, 3.96, 14.11], [2.79, 1.92, 14.27], [4.75, 1.02, 14.38], [1.48, 0.35, 14.54], [-0.09, 6.01, 14.64], [6.49, 3.98, 14.8], [-0.03, 1.76, 15.13], [4.5, 4.9, 15.32], [1.68, 4.11, 15.7], [4.55, 1.4, 16.38], [1.73, 0.62, 16.76], [6.26, 3.75, 16.95], [6.51, 1.54, 17.28], [2.79, 6.07, 17.44], [4.75, 5.17, 17.54], [1.48, 4.5, 17.7], [3.44, 3.6, 17.81], [3.24, 1.56, 17.97], [-0.03, 5.91, 18.3], [1.25, 2.48, 18.49], [5.2, 1.7, 18.87], [4.55, 5.55, 19.55], [1.72, 4.78, 19.92], [3.01, 1.33, 20.11], [6.51, 5.69, 20.44], [6.3, 3.66, 20.57], [1.5, 2.75, 20.7], [4.98, 2.11, 20.89], [0.17, 1.18, 20.98], [3.24, 5.7, 21.13], [3.46, 3.49, 21.46], [4.76, 0.07, 21.68], [5.21, 5.91, 22.05], [1.25, 3.19, 22.68], [5.22, 2.33, 23.05], [2.99, 5.45, 23.25], [3.21, 3.29, 23.74], [3.11, 1.23, 23.99], [5.06, 0.34, 23.78], [4.97, 6.19, 24.04], [0.2, 5.39, 24.21], [0.06, 3.29, 24.28], [0.16, 1.05, 24.55], [4.81, 4.23, 24.75], [1.82, 3.38, 25.2], [0.88, 8.71, 6.89], [4.66, 7.84, 7.34], [2.62, 11.07, 7.42], [2.64, 8.8, 7.78], [2.48, 6.68, 7.82], [0.99, 12.46, 8.06], [4.41, 11.75, 8.33], [6.37, 10.86, 8.04], [6.26, 8.8, 8.32], [6.48, 6.64, 8.85], [4.26, 9.76, 9.03], [1.45, 8.93, 9.39], [0.74, 12.74, 10.02], [4.72, 12.02, 10.42], [6.02, 8.6, 10.61], [2.72, 12.96, 10.96], [2.53, 10.91, 11.1], [4.5, 9.97, 11.19], [1.21, 9.34, 11.38], [3.17, 8.42, 11.51], [6.21, 12.96, 11.65], [6.47, 10.76, 11.97], [0.97, 7.32, 12.15], [1.4, 13.1, 12.53], [4.28, 10.39, 13.22], [1.46, 9.6, 13.59], [5.99, 12.74, 13.78], [6.24, 10.52, 14.11], [6.04, 8.49, 14.27], [1.23, 7.58, 14.38], [4.73, 6.92, 14.54], [3.16, 12.58, 14.64], [2.96, 10.54, 14.8], [3.22, 8.33, 15.13], [0.97, 11.47, 15.32], [4.93, 10.68, 15.7], [1.03, 7.97, 16.38], [4.98, 7.18, 16.76], [2.74, 10.32, 16.95], [2.99, 8.1, 17.28], [6.04, 12.64, 17.44], [1.23, 11.73, 17.54], [4.73, 11.07, 17.7], [-0.09, 10.16, 17.81], [6.49, 8.13, 17.97], [3.22, 12.48, 18.3], [4.5, 9.05, 18.49], [1.68, 8.26, 18.87], [1.03, 12.12, 19.55], [4.97, 11.35, 19.92], [6.26, 7.89, 20.11], [2.99, 12.26, 20.43], [2.78, 10.23, 20.57], [4.74, 9.31, 20.69], [1.46, 8.68, 20.88], [3.42, 7.75, 20.97], [6.49, 12.26, 21.13], [-0.07, 10.06, 21.46], [1.24, 6.63, 21.67], [1.68, 12.47, 22.04], [4.5, 9.76, 22.67], [1.7, 8.89, 23.02], [6.24, 12.01, 23.24], [6.47, 9.85, 23.72], [6.36, 7.79, 24.0], [1.54, 6.91, 23.76], [1.45, 12.77, 24.03], [3.47, 11.96, 24.24], [3.31, 9.86, 24.27], [3.38, 7.64, 24.56], [1.3, 10.77, 24.71], [5.08, 9.94, 25.18], [4.95, 12.78, 37.9], [1.7, 7.47, 37.91], [5.06, 8.93, 36.82], [1.58, 11.34, 36.82], [3.39, 6.85, 35.68], [0.0, 6.85, 35.68], [4.96, 11.24, 34.81], [1.69, 9.0, 34.81], [5.08, 7.87, 33.57], [1.55, 12.37, 33.56], [4.94, 12.4, 31.49], [1.72, 7.84, 31.48], [5.1, 9.02, 30.19], [1.57, 11.21, 30.23], [3.42, 6.85, 29.32], [0.05, 6.84, 29.33], [4.96, 11.31, 28.25], [1.71, 8.93, 28.19], [5.13, 7.44, 27.13], [1.57, 12.76, 27.22], [5.08, 6.21, 37.9], [1.83, 0.91, 37.91], [5.2, 2.36, 36.82], [1.71, 4.77, 36.82], [3.53, 0.28, 35.68], [0.14, 0.28, 35.68], [5.09, 4.68, 34.81], [1.82, 2.44, 34.81], [5.22, 1.31, 33.57], [1.69, 5.81, 33.56], [5.11, 5.87, 31.47], [1.81, 1.26, 31.48], [5.21, 2.43, 30.25], [1.74, 4.68, 30.24], [3.52, 0.28, 29.38], [0.12, 0.28, 29.35], [5.12, 4.74, 28.27], [1.81, 2.38, 28.29], [5.17, 0.99, 27.15], [1.72, 6.15, 27.13]], "relaxed_positions_A": [[4.4, 2.14, 6.89], [1.41, 1.27, 7.34], [6.15, 4.51, 7.42], [6.16, 2.23, 7.78], [6.01, 0.11, 7.82], [4.51, 5.89, 8.06], [1.16, 5.18, 8.33], [3.12, 4.3, 8.04], [3.01, 2.24, 8.32], [3.23, 0.07, 8.85], [1.01, 3.2, 9.03], [4.98, 2.36, 9.39], [4.26, 6.18, 10.02], [1.47, 5.46, 10.42], [2.77, 2.03, 10.61], [6.24, 6.39, 10.96], [6.05, 4.34, 11.1], [1.25, 3.4, 11.19], [4.73, 2.78, 11.38], [6.7, 1.85, 11.51], [2.96, 6.4, 11.65], [3.22, 4.19, 11.97], [4.5, 0.75, 12.15], [4.93, 6.53, 12.53], [1.03, 3.82, 13.22], [4.98, 3.03, 13.59], [2.74, 6.17, 13.78], [2.99, 3.96, 14.11], [2.79, 1.92, 14.27], [4.75, 1.02, 14.38], [1.48, 0.35, 14.54], [-0.09, 6.01, 14.64], [6.49, 3.98, 14.8], [-0.03, 1.76, 15.13], [4.5, 4.9, 15.32], [1.68, 4.11, 15.7], [4.55, 1.4, 16.38], [1.73, 0.62, 16.76], [6.26, 3.75, 16.95], [6.51, 1.54, 17.28], [2.79, 6.07, 17.44], [4.75, 5.17, 17.54], [1.48, 4.5, 17.7], [3.44, 3.6, 17.81], [3.24, 1.56, 17.97], [-0.03, 5.91, 18.3], [1.25, 2.48, 18.49], [5.2, 1.7, 18.87], [4.55, 5.55, 19.55], [1.72, 4.78, 19.92], [3.01, 1.33, 20.12], [6.51, 5.69, 20.43], [6.3, 3.66, 20.57], [1.5, 2.74, 20.69], [4.98, 2.12, 20.89], [0.18, 1.18, 20.99], [3.24, 5.69, 21.13], [3.46, 3.49, 21.46], [4.76, 0.06, 21.68], [5.21, 5.89, 22.05], [1.25, 3.19, 22.68], [5.21, 2.33, 23.05], [3.0, 5.46, 23.25], [3.21, 3.29, 23.74], [3.1, 1.23, 23.97], [5.06, 0.34, 23.77], [4.97, 6.19, 24.04], [0.2, 5.39, 24.22], [0.05, 3.29, 24.27], [0.14, 1.06, 24.56], [4.81, 4.23, 24.75], [1.82, 3.38, 25.19], [0.88, 8.71, 6.89], [4.66, 7.84, 7.34], [2.62, 11.07, 7.42], [2.64, 8.8, 7.78], [2.48, 6.68, 7.82], [0.99, 12.46, 8.06], [4.41, 11.75, 8.33], [6.37, 10.86, 8.04], [6.26, 8.8, 8.32], [6.48, 6.64, 8.85], [4.26, 9.76, 9.03], [1.45, 8.93, 9.39], [0.74, 12.74, 10.02], [4.72, 12.02, 10.42], [6.02, 8.6, 10.61], [2.72, 12.96, 10.96], [2.53, 10.91, 11.1], [4.5, 9.97, 11.19], [1.21, 9.34, 11.38], [3.17, 8.42, 11.51], [6.21, 12.96, 11.65], [6.47, 10.76, 11.97], [0.97, 7.32, 12.15], [1.4, 13.1, 12.53], [4.28, 10.39, 13.22], [1.46, 9.6, 13.59], [5.99, 12.74, 13.78], [6.24, 10.52, 14.11], [6.04, 8.49, 14.27], [1.23, 7.58, 14.38], [4.73, 6.92, 14.54], [3.16, 12.58, 14.64], [2.96, 10.54, 14.8], [3.22, 8.33, 15.13], [0.97, 11.47, 15.32], [4.93, 10.68, 15.7], [1.03, 7.97, 16.38], [4.98, 7.18, 16.76], [2.74, 10.32, 16.95], [2.99, 8.1, 17.28], [6.04, 12.64, 17.44], [1.23, 11.73, 17.54], [4.73, 11.07, 17.7], [-0.09, 10.16, 17.81], [6.49, 8.13, 17.97], [3.22, 12.48, 18.3], [4.5, 9.05, 18.49], [1.68, 8.26, 18.87], [1.03, 12.12, 19.55], [4.97, 11.35, 19.92], [6.26, 7.89, 20.11], [2.99, 12.26, 20.43], [2.77, 10.23, 20.56], [4.74, 9.31, 20.69], [1.46, 8.68, 20.88], [3.43, 7.74, 20.98], [6.49, 12.26, 21.12], [-0.07, 10.06, 21.45], [1.24, 6.62, 21.67], [1.69, 12.45, 22.04], [4.5, 9.76, 22.67], [1.69, 8.89, 23.03], [6.24, 12.02, 23.24], [6.46, 9.85, 23.73], [6.36, 7.79, 23.99], [1.53, 6.91, 23.76], [1.45, 12.77, 24.02], [3.46, 11.97, 24.25], [3.29, 9.86, 24.26], [3.36, 7.64, 24.58], [1.29, 10.78, 24.71], [5.07, 9.93, 25.18], [4.96, 12.78, 37.97], [1.71, 7.47, 37.98], [5.08, 8.93, 36.89], [1.59, 11.34, 36.89], [3.41, 6.85, 35.75], [0.02, 6.85, 35.75], [4.97, 11.25, 34.88], [1.7, 9.01, 34.88], [5.1, 7.88, 33.64], [1.57, 12.38, 33.63], [4.95, 12.43, 31.52], [1.72, 7.81, 31.51], [5.09, 9.02, 30.23], [1.56, 11.21, 30.25], [3.42, 6.83, 29.35], [0.03, 6.82, 29.37], [4.96, 11.31, 28.28], [1.7, 8.9, 28.22], [5.13, 7.45, 27.14], [1.57, 12.75, 27.23], [5.1, 6.22, 37.97], [1.85, 0.91, 37.98], [5.22, 2.36, 36.89], [1.73, 4.77, 36.89], [3.54, 0.28, 35.75], [0.16, 0.28, 35.75], [5.11, 4.68, 34.88], [1.84, 2.44, 34.88], [5.23, 1.31, 33.64], [1.71, 5.81, 33.63], [5.1, 5.88, 31.5], [1.82, 1.24, 31.52], [5.21, 2.46, 30.29], [1.74, 4.67, 30.28], [3.53, 0.28, 29.41], [0.12, 0.28, 29.38], [5.13, 4.73, 28.28], [1.82, 2.37, 28.3], [5.17, 0.95, 27.17], [1.72, 6.16, 27.15]], "largest_force_eV_per_A": 0.074}, "run_times": ["structure search with the learned potential PET-MAD and D3 (184 atoms): 434 s on 16 vCPUs (AMD EPYC).", "r²SCAN+rVV10 potentials and edges of a bulk crystal in our DFT code (12 atoms): 6 s on 16 vCPUs (AMD EPYC).", "HSE06 band edges of a bulk crystal in our DFT code (12 atoms): 7 s on 16 vCPUs (AMD EPYC).", "r²SCAN+rVV10 relaxation of a slab in our DFT code, 3 runs (40 to 184 atoms): 64 to 544 s each on 16 vCPUs (AMD EPYC).", "r²SCAN+rVV10 single point of a slab in our DFT code (184 atoms): 509 s on 60 vCPUs (Intel Xeon).", "r²SCAN+rVV10 single point of a slab in our DFT code, 2 runs (40 to 144 atoms): 54 to 287 s each on 16 vCPUs (AMD EPYC, Intel Xeon)."]}